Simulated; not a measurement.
{"series": "Clusters of 4 atoms on bare NiSi(010), in the setting Pnma, whose b is the shortest axis", "what_changes": "the metal", "about": "These values are gathered from the members' own records, and the series may have further members that aren't given here. A pair of members is compared in the methods that have both. The methods disagree on it if two put it in opposite orders, each by more than any stated margin, and it's otherwise too close to tell if one is within that margin. Signs are counted likewise. A percentage is null where the mean size is within the margin. Agreement between methods doesn't show that they're right.", "quantities": [{"quantity": "binding per atom, against lone adatoms, in eV", "methods_and_checks": ["Slab DFT in our DFT code, on the lowest flat and heaped clusters that a search with learned potentials and DFT found. Each semilocal method relaxed those, and any hybrid's or VASP's values are single points. A positive binding is a gain. One that breaks or much stretches a bond of the slab counts as reacted, and is used only where no other was found, or where most clusters react. A cluster is heaped if an atom sits on top of others, or stands over 1.2 Å above one and clearly further from the slab, so an upright one counts. Any other is called flat, and can be tilted, puckered or even three-dimensional. Either may be a saddle. This method missed our own marks against measurements. In r²SCAN+rVV10, dimers' binding on metals had a median error of 47% (0.09 eV; always guessing the measured median gives 34%), too strong in 6 of 14, with the right sign in 10 of 11 changes over 0.1 eV. Lone atoms' binding, nearly all on metals, had a median error of 26% (0.53 eV; always guessing the measured median gives 15%), too strong in 21 of 26, with the right sign in 48 of 62 changes over 0.1 eV. Whether the flat cluster of six is the lower gave the observed wetting in 50 of 59 pairs, and wrongly said 'wets' in 9 and 'does not wet' in 0, while guessing that metals alone are wetted gets 50. No nitride, silica or passivated face was among these. The search can miss a form's lowest cluster, and the slab, its mesh or a sheet's cell can be too small. A search of twice the effort from another seed, on 25 random pairs whose surface mostly stays intact, ended over 0.1 eV lower for 8 of 129 structures and as much higher for 1 (by at most 1.2 eV, or 11% of that one's binding against free atoms). It found 6 forms that the first hadn't, and missed 3. With a denser mesh (and a metal one layer thicker) or a wider sheet, the binding per atom of 12 clusters of four against free atoms moved by at most 0.09 eV (2%). Heaped less flat moved by at most 0.11 eV (10% of its mean size), but for one case whose new search missed the lowest heap, by 2.0 eV."], "members": [{"member": "In", "note": "Its own record lists doubts.", "r²SCAN+rVV10": -0.18, "RPBE": -0.15}, {"member": "Mg", "note": "Its own record lists doubts.", "r²SCAN+rVV10": -0.17, "RPBE": -0.17}], "agreement": {"margin": 0.04, "RPBE against r²SCAN+rVV10": {"on_each_member's_sign": {"agree": 2, "disagree": 0}, "on_each_pair's_order": {"agree": 0, "disagree": 0, "too_close_to_tell": 1}, "mean_difference": 0.015, "mean_absolute_difference_as_percent_of_the_mean_size": 8.6, "mean_absolute_difference_in_changes_between_members_as_percent_of_their_mean_size": null}}}]}